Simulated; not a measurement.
{"series": "The size of Rh on a site of In in crystals with a gap, at the charge 0", "what_changes": "the host", "about": "These values are gathered from the members' own records, and the series may have further members that aren't given here. A pair of members is compared in the methods that have both. The methods disagree on it if two put it in opposite orders, each by more than any stated margin, and it's otherwise too close to tell if one is within that margin. Signs are counted likewise. A percentage is null where the mean size is within the margin. Agreement between methods doesn't show that they're right.", "quantities": [{"quantity": "the relaxation volume, in Å³", "methods_and_checks": ["Plane-wave PAW DFT, from supercells' stresses, with each method on its own lattice. Against measurements, and as a share of their mean size, HSE06 missed the volumes of 12 dopants in Si, Ge, GaAs and diamond by 20% on average, the pressure shifts of 16 levels in Si, Ge, GaAs and InP by 19%, and the traceless dipoles of 6 defects in Si and diamond by 26%, with every clear sign right. Most of those levels' shifts are largely the band's own. No other host was checked, and so no oxide or nitride."], "members": [{"member": "bixbyite In2O3", "HSE06": -6.8, "DD-r²SCAN": -6.3, "r²SCAN": -6.3}, {"member": "zinc-blende InP", "HSE06": -16.3, "DD-r²SCAN": -16.0, "r²SCAN": -16.3}], "agreement": {"margin": 0.7, "all methods": {"on_each_member's_sign": {"agree": 2, "disagree": 0}, "on_each_pair's_order": {"agree": 1, "disagree": 0}}, "DD-r²SCAN against HSE06": {"on_each_member's_sign": {"agree": 2, "disagree": 0}, "on_each_pair's_order": {"agree": 1, "disagree": 0}, "mean_difference": 0.4, "mean_absolute_difference_as_percent_of_the_mean_size": 3.5, "mean_absolute_difference_in_changes_between_members_as_percent_of_their_mean_size": 2.1}, "r²SCAN against HSE06": {"on_each_member's_sign": {"agree": 2, "disagree": 0}, "on_each_pair's_order": {"agree": 1, "disagree": 0}, "mean_difference": 0.25, "mean_absolute_difference_as_percent_of_the_mean_size": 2.2, "mean_absolute_difference_in_changes_between_members_as_percent_of_their_mean_size": 5.3}}}]}